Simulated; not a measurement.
{"formula": "Ba6GaSb2", "space_group": "P-62m", "property": "phonon-limited electrical resistivity", "method": {"name": "An attempt at harmonic phonons and their coupling to the electrons by linear response in r²SCAN, without spin–orbit coupling", "program": "dft", "known_error": "In our tests, several metals that have been made had an imaginary phonon in PBEsol, and of the 48 that didn't, three had one in r²SCAN."}, "notes": ["The run wasn't on the structure given, but on the one to which it relaxes again in r²SCAN without dispersion forces or moments."], "caution": "The crystal's structure or ground state is in some doubt; see the notes after the results.", "values": {"resistivity_300K_microohm_cm": null}, "structure": {"cell": {"a": 9.09, "c": 5.222}, "sites": [["Ba", "3f", 0.4194, 0, 0], ["Ba", "3g", 0.7483, 0, 0.5], ["Ga", "1a", 0, 0, 0], ["Sb", "2d", "1/3", "2/3", 0.5]], "relaxed_in": "r²SCAN+rVV10", "starting_structure": "a guess, made by putting other elements into another crystal's structure, and relaxing or resizing it with learned potentials"}, "ground_state": {"method": "r²SCAN+rVV10", "program": "dft", "energy_above_hull_meV_per_atom": 23, "magnetic_order": "ferromagnetic", "kind_of_order_is_decided_in_this_method": false}, "notes_on_the_results": {"notes": ["No value is given. The ground state has moments, which a run in PBEsol didn't keep, and this calculation is of the crystal without them.", "In r²SCAN it has an imaginary harmonic phonon, of 1.4i meV at q = (0, 0, 0.5) in the reciprocal axes of the cell that is given, which is small enough to be an error of the meshes or the functional. Over the two modes of that frequency, Ba has 57% of the atoms' mean square displacement and Ga 43%. That displacement is 69% in the plane of a and b and 31% along c. Of the mean square motion between Ba and its nearest neighbours (Sb, Ba and Ga), 22% is along the bonds and the rest across them. There were 3 runs, in which the phonons' mesh, the k-points and the Fermi surface's mesh stood for supercells of the following widths. At 16, 32 and 95 Å, some phonons came out imaginary between the calculated wavevectors. At 18, 37 and 110 Å, a calculated phonon was imaginary, at 1.3i meV. At 18, 55 and 110 Å, a calculated phonon was imaginary, at 1.4i meV.", "The remaining notes are on the crystal's structure and ground state.", "The magnetic order is undecided, since no order with opposed spins was tried. DFT often gives a metal weak moments that the real one lacks, so this one's may not be real."]}, "run_times": {"this_property": ["r²SCAN single point (9 atoms, 45 k-points): 16 s on 4 vCPUs (Intel Xeon).", "r²SCAN relaxation (9 atoms, 112 k-points, 4 steps): 45 s on 4 vCPUs (Intel Xeon).", "r²SCAN relaxation (9 atoms, 360 k-points, 3 steps): 24 s on 16 vCPUs (Intel Xeon).", "r²SCAN DFPT electron–phonon coupling with its ground state, Boltzmann resistivity and Eliashberg equations, completed despite an imaginary phonon, 3 runs (9 atoms): from 18 min (96 k-points, 12-point q-mesh, 2,592-point fine k- and q-mesh) to 30 min (432 k-points, 16-point q-mesh, 3,456-point fine k- and q-mesh) on 60 vCPUs (Intel Xeon), summing to 70 min.", "Together these used 71 vCPU-hours."]}}